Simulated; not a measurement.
{"formula": "Cu6WSiS8", "space_group": "P6_3mc", "property": "Bader charges", "method": {"name": "r²SCAN, with Bader's analysis of the density", "program": "our DFT code", "known_error": "In our tests on over 100 crystals, our DFT code's and VASP's mean charges of an element differed by 0.01 e in the median, and by about 0.3 e at most, in perchlorates, where our DFT code's match a calculation with all the electrons."}, "notes": ["Sites are numbered by element in the order of the structure's list, and are given only where an element's atoms differ by 0.05 e or more.", "A Bader charge is not an oxidation state: in a salt it's usually smaller, and in an alloy it also counts how the atoms share the space.", "Our own script averages the atoms' charges, and gives any maximum of the density on a bond between two like atoms of a non-metal or metalloid to those atoms.", "The values leave out spin–orbit coupling.", "The remaining notes are on the crystal's structure and ground state.", "r²SCAN puts Cu's and Ag's filled d levels too high, so such a compound's gap is typically 0.6 to 1.1 eV too narrow, and can close."], "structure": {"cell": {"a": 7.459, "c": 12.28}, "sites": [["Cu", "6c", 0.1599, 0.8401, 0], ["Cu", "6c", 0.4962, 0.5038, 0.2494], ["W", "2b", "1/3", "2/3", 0.8773], ["Si", "2a", 0, 0, 0.246], ["S", "2a", 0, 0, 0.4205], ["S", "2b", "1/3", "2/3", 0.6939], ["S", "6c", 0.1581, 0.8419, 0.1864], ["S", "6c", 0.4982, 0.5018, 0.9377]], "relaxed_in": "r²SCAN", "starting_structure": "a guess, made by putting other elements into another crystal's structure, and relaxing or resizing it with learned potentials"}, "values": {"mean_charges_e": {"Cu": 0.54, "W": 1.54, "Si": 2.6, "S": -0.93}, "charges_of_unlike_sites_e": {"S1": -1.17, "S2": -0.7, "S3": -1.14, "S4": -0.71}, "mean_basin_volumes_Å3": {"Cu": 13.4, "W": 13.5, "Si": 6.3, "S": 24.5}}, "ground_state": {"method": "r²SCAN", "program": "our DFT code", "energy_above_hull_meV_per_atom": 0, "magnetic_order": "none"}, "run_times": {"this_property": ["Our DFT code, r²SCAN single point with Bader charges (32 atoms, 75 k-points): 77 s on 4 vCPUs (AMD EPYC)."]}}